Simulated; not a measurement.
{"formula": "PtSc7Cl12", "space_group": "R-3", "property": "magnetic ordering temperature, exchange couplings and magnons", "method": {"name": "r²SCAN fit to collinear orders' energies, with a classical Monte Carlo", "program": "The DFT code and UppASD 6.0.2", "known_error": "On insulators in our tests, it came within a quarter of the measured ordering temperature for 8 of 17, and was mostly too high."}, "notes": ["These values belong to the calculated collinear order, which may well not be the real one, and another order would have others.", "The couplings are from the energies of collinear orders, with the relaxed crystal held. 6 runs were made, in cells of up to 40 atoms. The k-meshes have 18 to 27 points.", "The Curie–Weiss temperature is much rougher than an ordering temperature, and can have the wrong sign where couplings compete.", "With the same couplings, quantum spins S would have mean-field and Curie–Weiss temperatures (S + 1)/S times as large as these classical ones.", "An element's sites are numbered as they come in the structure.", "The values leave out spin–orbit coupling.", "The remaining notes are on the crystal's structure and ground state.", "r²SCAN can choose the wrong magnetic order, or give one to a crystal that really has none."], "caution": "Some of these results are doubtful; see the notes after them.", "structure": {"cell": {"a": 13.426, "c": 9.17}, "sites": [["Pt", "3a", 0, 0, 0], ["Sc", "3b", 0, 0, 0.5], ["Sc", "18f", 0.045, 0.1713, 0.8418], ["Cl", "18f", 0.0238, 0.5841, 0.6578], ["Cl", "18f", 0.048, 0.175, 0.3373]], "relaxed_in": "r²SCAN", "starting_structure": "a guess, made by putting other elements into another crystal's structure, and relaxing or resizing it with learned potentials"}, "values": {"curie_temperature_K": null}, "ground_state": {"method": "r²SCAN", "program": "dft", "energy_above_hull_meV_per_atom": 0, "magnetic_order": "ferromagnetic", "kind_of_order_is_decided_in_this_method": false}, "notes_on_the_results": {"notes": ["The fit is too poor for any of the figures below to be given as a value. Such a misfit comes from couplings of more than two spins, from orbitals that are filled differently in different orders, or from longer couplings than could be fitted.", "They are fitted to E = −Σ J e·e over pairs of unit vectors, so a positive J favours parallel spins. There are 2 couplings, out to 9.2 Å, which take in those of longer bonds. Of the couplings, 1 is too small to tell from none, and taken as none. The fit misses the energies by 0.14 meV per spin, where those energies span 0.84 meV per spin. The spins are Sc1 1.0 μB, by the orders' net moments.", "The chief couplings in meV, each with the first atom's number of such neighbours: Sc1–Sc1 +0.14 (6 at 8.33 Å).", "All of one atom's couplings add up to: Sc1 +0.83 meV.", "In the model this order is stable against every small turn, so no spiral, canting or other order lies lower.", "In a classical Monte Carlo (UppASD) it orders at 2.3 K, against 3.2 K in mean field. The order's stiffness depends on distant couplings, which stand in for all longer ones, so the Monte Carlo's figure is rough. The Curie–Weiss temperature is +3.2 K for these classical spins.", "Magnons, by UppASD's linear spin-wave theory without anisotropy: their band is 3.3 meV wide, and the stiffness D of ħω = Dq² is 17 meV Å², the geometric mean of three principal values that run from 7.7 to 25. That is an exchange stiffness A of 0.01 pJ/m. But the long waves depend too much on distant couplings for that to be given as a value.", "The remaining notes are on the crystal's structure and ground state.", "The magnetic order is undecided, since the lowest states are too close to rank with confidence. The spins lie 8.3 Å or more apart and hardly couple, so they would be paramagnetic at all but the lowest temperatures.", "Without a U, the gap in r²SCAN of a compound with moments on an open d shell can be several times too narrow."]}, "run_times": {"this_property": ["r²SCAN single point, 6 runs (40 atoms, spin-polarised): from 23 s (3×3×3 k-mesh) to 72 s (24 k-points) on 16 vCPUs (Intel Xeon), summing to 4.4 min.", "UppASD, classical Heisenberg Monte Carlo temperature scan with the model's ground state and spin waves (1 spin and 3 couplings per cell, supercells of some thousands of spins): 19 s on 16 vCPUs (AMD EPYC).", "Together these used 75 vCPU-minutes."]}}